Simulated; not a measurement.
{"formula": "Ra2OsO6", "space_group": "Fm-3m", "property": "Bader charges", "method": {"name": "r²SCAN, with Bader's analysis of the density", "program": "our DFT code", "known_error": "In our tests on over 100 crystals, our DFT code's and VASP's mean charges of an element differed by 0.01 e in the median, and by about 0.3 e at most, in perchlorates, where our DFT code's match a calculation with all the electrons."}, "notes": ["A Bader charge is not an oxidation state: in a salt it's usually smaller, and in an alloy it also counts how the atoms share the space.", "Our own script averages the atoms' charges, and gives any maximum of the density on a bond between two like atoms of a non-metal or metalloid to those atoms.", "The values leave out spin–orbit coupling.", "The remaining notes are on the crystal's structure and ground state.", "Nearly all the compounds of Ra from which the hull is built are copies of like elements' compounds, so a missing competing phase is likelier than usual.", "The gap in r²SCAN is typically 20 to 30% too narrow, by our tests."], "structure": {"cell": {"a": 8.4}, "sites": [["Ra", "8c", 0.25, 0.25, 0.25], ["Os", "4a", 0, 0, 0], ["O", "24e", 0.2202, 0, 0]], "relaxed_in": "r²SCAN", "starting_structure": "a guess, made by putting other elements into another crystal's structure, with its cell estimated from like compounds, by learned potentials and a fit to DFT's volumes"}, "values": {"mean_charges_e": {"Ra": 1.71, "Os": 2.92, "O": -1.06}, "mean_basin_volumes_Å3": {"Ra": 26.0, "Os": 8.5, "O": 14.5}}, "ground_state": {"method": "r²SCAN", "program": "our DFT code", "energy_above_hull_meV_per_atom": 0, "magnetic_order": "none"}, "run_times": {"this_property": ["Our DFT code, r²SCAN single point with Bader charges (9 atoms, 7×7×7 k-mesh): 6 s on 4 vCPUs (AMD EPYC)."]}}